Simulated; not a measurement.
{"formula": "TaCuGa", "space_group": "Amm2", "property": "Bader charges", "method": {"name": "r²SCAN, with Bader's analysis of the density", "program": "our DFT code", "known_error": "In our tests on over 100 crystals, our DFT code's and VASP's mean charges of an element differed by 0.01 e in the median, and by about 0.3 e at most, in perchlorates, where our DFT code's match a calculation with all the electrons."}, "notes": ["Sites are numbered by element in the order of the structure's list, and are given only where an element's atoms differ by 0.05 e or more.", "A Bader charge is not an oxidation state: in a salt it's usually smaller, and in an alloy it also counts how the atoms share the space.", "Our own script averages the atoms' charges, and gives any maximum of the density on a bond between two like atoms of a non-metal or metalloid to those atoms.", "Electrons between the atoms, as in an electride, count as an atom's unless the density has a maximum there.", "The values leave out spin–orbit coupling."], "values": {"mean_charges_e": {"Ta": 0.73, "Cu": -0.45, "Ga": -0.28}, "charges_of_unlike_sites_e": {"Ta1": 0.76, "Ta2": 0.7, "Cu1": -0.42, "Cu2": -0.5, "Cu3": -0.45, "Ga1": -0.22, "Ga2": -0.34}, "mean_basin_volumes_Å3": {"Ta": 16.2, "Cu": 12.5, "Ga": 13.9}}, "structure": {"cell": {"a": 8.004, "b": 5.011, "c": 8.506}, "sites": [["Ta", "4c", 0.1812, 0, 0], ["Ta", "4c", 0.3123, 0, 0.3291], ["Cu", "2a", 0, 0, 0.494], ["Cu", "2b", 0.5, 0, 0.8261], ["Cu", "4d", 0, 0.2379, 0.2532], ["Ga", "4c", 0.2378, 0, 0.6708], ["Ga", "4e", 0.5, 0.2405, 0.0708]], "relaxed_in": "r²SCAN", "starting_structure": "a guess, made by putting other elements into another crystal's structure, and relaxing or resizing it with learned potentials"}, "ground_state": {"method": "r²SCAN", "program": "our DFT code", "energy_above_hull_meV_per_atom": 39, "magnetic_order": "none"}, "notes_on_the_results": {"notes": ["The remaining notes are on the crystal's structure and ground state.", "The crystal lies 39 meV per atom above another structure of this formula, one from our own calculations in space group Cmcm."]}, "run_times": {"this_property": ["Our DFT code, r²SCAN single point with Bader charges (12 atoms, 480 k-points): 2.2 min on 4 vCPUs (Intel Xeon)."]}}